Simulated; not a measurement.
{"material": "P2₁3 FeSi(100) on P-4m2 HgCdTe₂(001) [zincblende (100)]", "family": "junctions of semiconductors and insulators", "design": {"substrate": "HgCdTe2", "film": "FeSi", "fit": 1}, "method": "One abrupt interface between two stoichiometric slabs in vacuum, at 0 K, with the film strained to the substrate. Indices are on the axes of each space group's standard setting. Each crystal was relaxed beforehand in r²SCAN+rVV10 in VASP. The learned potential PET-MAD ranked its faces and endings, and with D3 chose the arrangement, and but for magnetic metals and some other magnets set the film's thinning and inner displacements and each slab's far face, which DFT holds as they are. r²SCAN+rVV10 in our DFT code (PAW, 480 eV, dipole correction) relaxed up to 6 Å on each side of the interface, and the same atoms of each slab alone, for up to three pairs of endings. The values are those of the pair with the highest work of separation less the cost of its two cuts, which is the potential's less what the bare slabs gain in DFT. Band edges are those of the unstrained bulk crystals in HSE06, plus any spin–orbit shift from r²SCAN in VASP, lined up by the atoms' potentials in each slab's middle, and followed to the interface along any field there.", "check_against_measurements": {"summary": "The valence offsets were compared with published measurements on 103 pairs, whatever face was measured, and the conduction offsets on 40, many of them derived from measured gaps. They were 0.91 and 0.93 eV off (root mean square). Half of the valence offsets were within 0.38 eV, but 19 missed by over 1 eV, and the worst by 3.9 eV. Sorted afterwards, those with a face that is said to be made neutral by a partly filled plane, or with a warning of a field, did no better than predicting no change, and those with a gap of over 6 eV were about 1.2 eV off. The work and the dipole are unchecked. About a fifth of the library was added after this comparison: most of its magnets, ordered alloys and semimetals, every crystal of over 24 atoms, and those with Pr, Nd or a noble gas.", "properties": {"valence offset": {"bar": "missed, with a mean error in a change of 0.92 eV, against a bar of 0.35 and 1.76 for predicting no change", "least_change_taken_as_resolved": "0.95 eV"}, "conduction offset": {"bar": "missed, with a mean error in a change of 0.70 eV, against a bar of 0.35 and 1.42 for predicting no change", "least_change_taken_as_resolved": "0.95 eV"}}}, "warnings": ["Spin–orbit coupling may close or invert HgCdTe₂'s gap, which these edges don't allow for, so they may be out by a few tenths of an eV.", "Under this face, HgCdTe₂'s ordered cell has planes with unlike shares of Hg and Cd, where a random alloy's are alike. So its bare levels and the values belong to this ordering and ending, and needn't be the alloy's.", "FeSi is taken to have no magnetic order, and so has no spin here, whether or not r²SCAN would give it a moment.", "HgCdTe₂ is a small ordered cell, which stands for a crystal whose mixed atoms are usually disordered. Its gap and band edges may differ from a random one's by a few tenths of an eV.", "Nothing tests how far the two crystals would react in time, or whether this interface could be grown. Other faces, endings or oxygen contents can give very different values."], "caution": "Some of these results are doubtful; see the notes after them.", "substrate": {"formula": "HgCdTe2", "space_group": "P-4m2", "lattice_lengths_A": [4.609, 4.609, 6.555], "face": "(001)", "cells_in_the_ending": 2, "outer_planes_before_relaxing": "Hg, Te₂ at 1.6 Å", "on_the_relaxed_bare_face": "each element's outermost atom lies at a depth of 0.0 Å for Hg, 0.1 Å for Te and 1.8 Å for Cd", "hse06_gap_eV": 0.43, "r2scan_rvv10_gap_without_spin_orbit_coupling_eV": 0.29, "spin_orbit_coupling_included": true, "bare_ionisation_energy_eV": 5.08, "bare_electron_affinity_eV": 4.64}, "film": {"formula": "FeSi", "space_group": "P2_13", "lattice_lengths_A": [4.399, 4.399, 4.399], "face": "(100)", "cells_in_the_ending": 1, "outer_planes_before_relaxing": "FeSi, FeSi at 0.9 Å, FeSi at 2.2 Å", "on_the_relaxed_bare_face": "each element's outermost atom lies at a depth of 0.0 Å for Si and 0.0 Å for Fe", "note": "The lattice lengths are the unstrained crystal's, and the bare levels the strained film's.", "hse06_gap_eV": 1.46, "r2scan_rvv10_gap_without_spin_orbit_coupling_eV": 0.33, "spin_orbit_coupling_included": false, "bare_ionisation_energy_eV": 5.41, "bare_electron_affinity_eV": 3.95}, "fit": "2 cells of FeSi(100) on 2 of HgCdTe₂(001), with [01-1] along [110], in 42.5 Å² and 120 atoms; the film is strained by +4.8% and +4.8% in the plane and −2.9% along its normal", "values": {"valence_offset_eV": -0.3, "conduction_offset_eV": 0.72, "work_of_separation_J_per_m2": 1.2, "shortest_distance_across_A": 2.53, "interface_dipole_eV": 0.03, "alignment": "straddling (type I), with the lower conduction edge in HgCdTe₂ and the higher valence edge in HgCdTe₂"}, "standard_errors": {"valence_offset_eV": 0.2, "conduction_offset_eV": 0.2, "interface_dipole_eV": 0.2}, "definitions": {"valence_offset_eV": "The film's valence edge less the substrate's.", "conduction_offset_eV": "The film's conduction edge less the substrate's.", "work_of_separation_J_per_m2": "The energy to part the interface into two relaxed slabs, with the film still strained.", "shortest_distance_across_A": "The shortest distance between an atom of the substrate and one of the film.", "interface_dipole_eV": "How far joining raises the film's levels against the substrate's, from where a common vacuum level puts them.", "standard_errors": "Rough allowances for tied endings, a field in a slab, charge in r²SCAN's bands or a semimetal's gap on the k-mesh. They aren't statistical, and leave out the method's own error."}, "search": ["the learned potential PET-MAD, with D3's dispersion, relaxed 32 placings, and has a work of separation of 1.31 J/m² for this one", "HgCdTe₂(001) is made neutral by a partly filled outer plane, and ends, before relaxing and in 2 cells of its face, in Hg, Te₂ at 1.6 Å", "FeSi ends, before relaxing and in one cell of its face, in FeSi, FeSi at 0.9 Å, FeSi at 2.2 Å", "HgCdTe₂'s indices are on its ordered cell's axes, and its (001) is the (100) face of its parent zincblende", "FeSi is chiral, and the search may have laid it in either hand"], "other_endings": [], "bonding": "shortest distance across 2.53 Å (Fe–Te, the film's atom first); contacts within 1.17 times their covalent radii and 0.7 Å of both atoms' shortest: Fe–Te 4.7 per nm² at 2.53–2.60 Å, Fe–Hg 4.7 per nm² at 2.69–2.78 Å, Si–Hg 2.4 per nm² at 2.83 Å", "structure": {"cell_A": [[4.609, 4.609, 0.0], [-4.609, 4.609, 0.0], [0.0, 0.0, 61.44]], "symbols": "Hg Te Te Cd Cd Te Te Hg Hg Te Te Cd Cd Te Te Hg Hg Te Te Cd Cd Te Te Hg Hg Te Te Cd Cd Te Te Hg Fe Si Si Fe Fe Si Si Fe Fe Si Si Fe Fe Si Si Fe Fe Si Si Fe Fe Si Si Fe Fe Si Si Fe Fe Si Si Fe Fe Si Si Fe Fe Si Si Fe Fe Si Si Fe Fe Si Si Fe Fe Si Si Fe Fe Si Si Fe Fe Si Si Fe Fe Si Si Fe Fe Si Si Fe Fe Si Si Fe Fe Si Si Fe Fe Si Si Fe Fe Si Si Fe Fe Si Si Fe", "substrate_atoms": 32, "positions_from_the_learned_potential_A": [[0.0, 0.0, 6.95], [0.0, 6.58, 7.06], [-0.0, 2.63, 7.07], [-2.3, 6.91, 8.76], [2.3, 6.9, 8.76], [2.32, 4.6, 10.4], [-2.32, 4.6, 10.39], [0.0, 0.0, 12.04], [0.0, 4.61, 12.04], [-0.0, 6.91, 13.69], [0.0, 2.3, 13.69], [-2.3, 6.91, 15.32], [2.3, 6.91, 15.32], [2.3, 4.61, 16.95], [-2.3, 4.61, 16.95], [0.0, 0.0, 18.6], [0.0, 4.61, 18.6], [-0.0, 6.91, 20.24], [0.0, 2.3, 20.24], [-2.3, 6.91, 21.88], [2.3, 6.91, 21.88], [2.3, 4.61, 23.51], [-2.3, 4.61, 23.51], [0.0, 0.0, 25.15], [0.0, 4.61, 25.15], [0.06, 6.9, 26.8], [0.02, 2.31, 26.81], [-2.22, 6.79, 28.42], [-2.27, 2.29, 28.49], [2.45, 4.55, 30.05], [-2.92, 4.63, 30.07], [-0.2, 3.78, 30.66], [0.25, 8.04, 54.46], [-1.98, 7.22, 54.49], [0.14, 5.71, 53.89], [2.54, 4.83, 53.71], [1.51, 7.06, 52.5], [-0.71, 8.06, 52.44], [-2.99, 4.91, 51.66], [-0.82, 5.88, 51.56], [0.27, 8.19, 50.41], [2.44, 2.62, 50.32], [0.13, 5.73, 49.53], [2.58, 4.77, 49.44], [1.49, 7.07, 48.28], [-0.67, 8.03, 48.19], [-2.97, 4.92, 47.39], [-0.81, 5.88, 47.3], [0.27, 8.19, 46.15], [2.44, 2.62, 46.06], [0.13, 5.73, 45.26], [2.58, 4.77, 45.17], [1.49, 7.07, 44.01], [-0.67, 8.03, 43.93], [-2.97, 4.92, 43.12], [-0.81, 5.88, 43.03], [0.27, 8.19, 41.88], [2.44, 2.62, 41.79], [0.13, 5.73, 40.99], [2.58, 4.77, 40.9], [1.49, 7.07, 39.74], [-0.67, 8.03, 39.66], [-2.97, 4.92, 38.85], [-0.81, 5.88, 38.77], [0.27, 8.19, 37.61], [2.44, 2.62, 37.52], [0.14, 5.73, 36.73], [2.58, 4.77, 36.65], [1.49, 7.07, 35.49], [-0.68, 8.05, 35.39], [-2.97, 4.9, 34.57], [-0.79, 5.89, 34.56], [0.24, 8.13, 33.36], [2.48, 2.62, 33.13], [0.33, 5.83, 32.59], [2.66, 4.9, 32.51], [0.25, 3.43, 54.46], [-1.98, 2.61, 54.49], [0.14, 1.11, 53.89], [-2.07, 4.83, 53.71], [1.51, 2.45, 52.5], [-0.71, 3.45, 52.44], [1.62, 4.91, 51.66], [-0.82, 1.27, 51.56], [0.27, 3.58, 50.41], [-2.17, 2.62, 50.32], [0.13, 1.12, 49.53], [-2.03, 4.77, 49.44], [1.49, 2.46, 48.28], [-0.67, 3.42, 48.19], [1.63, 4.92, 47.39], [-0.81, 1.27, 47.3], [0.27, 3.58, 46.15], [-2.17, 2.62, 46.06], [0.13, 1.12, 45.26], [-2.03, 4.77, 45.17], [1.49, 2.46, 44.01], [-0.67, 3.42, 43.93], [1.63, 4.92, 43.12], [-0.81, 1.27, 43.03], [0.27, 3.58, 41.88], [-2.17, 2.62, 41.79], [0.13, 1.12, 40.99], [-2.03, 4.77, 40.9], [1.49, 2.46, 39.74], [-0.67, 3.42, 39.66], [1.63, 4.92, 38.85], [-0.81, 1.27, 38.77], [0.27, 3.58, 37.61], [-2.17, 2.62, 37.52], [0.15, 1.12, 36.73], [-2.04, 4.77, 36.64], [1.49, 2.47, 35.48], [-0.67, 3.44, 35.39], [1.65, 4.89, 34.59], [-0.78, 1.3, 34.57], [0.27, 3.51, 33.33], [-2.17, 2.61, 33.17], [0.28, 1.17, 32.53], [-2.01, 4.88, 32.46]], "relaxed_positions_A": [[0.0, 0.0, 6.95], [0.0, 6.58, 7.06], [-0.0, 2.63, 7.07], [-2.3, 6.91, 8.76], [2.3, 6.9, 8.76], [2.32, 4.6, 10.4], [-2.32, 4.6, 10.39], [0.0, 0.0, 12.04], [0.0, 4.61, 12.04], [0.0, 6.91, 13.69], [0.0, 2.3, 13.69], [-2.3, 6.91, 15.32], [2.3, 6.91, 15.32], [2.3, 4.61, 16.95], [-2.3, 4.61, 16.95], [0.0, 0.0, 18.6], [0.0, 4.61, 18.6], [0.0, 6.91, 20.24], [0.0, 2.3, 20.24], [-2.3, 6.91, 21.88], [2.3, 6.91, 21.88], [2.3, 4.61, 23.51], [-2.3, 4.61, 23.51], [0.0, 0.0, 25.15], [0.0, 4.61, 25.15], [0.11, 6.89, 26.77], [0.1, 2.3, 26.79], [-2.14, 6.71, 28.41], [-2.19, 2.24, 28.44], [2.46, 4.48, 30.01], [-2.91, 4.53, 30.02], [-0.19, 3.82, 30.71], [0.23, 8.07, 54.49], [-2.01, 7.25, 54.52], [0.12, 5.74, 53.92], [2.51, 4.86, 53.74], [1.49, 7.09, 52.53], [-0.73, 8.09, 52.47], [-3.01, 4.94, 51.69], [-0.84, 5.91, 51.59], [0.25, 8.22, 50.44], [2.42, 2.65, 50.35], [0.11, 5.76, 49.56], [2.55, 4.8, 49.47], [1.47, 7.1, 48.31], [-0.7, 8.06, 48.22], [-3.0, 4.94, 47.42], [-0.84, 5.91, 47.33], [0.25, 8.22, 46.18], [2.42, 2.65, 46.09], [0.11, 5.76, 45.29], [2.55, 4.8, 45.2], [1.47, 7.1, 44.04], [-0.7, 8.06, 43.96], [-3.0, 4.94, 43.15], [-0.84, 5.91, 43.06], [0.25, 8.22, 41.91], [2.42, 2.65, 41.82], [0.11, 5.76, 41.02], [2.55, 4.8, 40.93], [1.47, 7.1, 39.77], [-0.7, 8.06, 39.69], [-3.0, 4.94, 38.88], [-0.84, 5.91, 38.8], [0.25, 8.22, 37.64], [2.42, 2.65, 37.55], [0.12, 5.76, 36.75], [2.55, 4.8, 36.67], [1.48, 7.11, 35.5], [-0.7, 8.08, 35.41], [-2.99, 4.95, 34.59], [-0.82, 5.92, 34.59], [0.22, 8.16, 33.38], [2.47, 2.66, 33.17], [0.3, 5.85, 32.63], [2.61, 4.95, 32.49], [0.23, 3.46, 54.49], [-2.01, 2.64, 54.52], [0.12, 1.13, 53.92], [-2.09, 4.86, 53.74], [1.49, 2.48, 52.53], [-0.73, 3.48, 52.47], [1.6, 4.94, 51.69], [-0.84, 1.3, 51.59], [0.25, 3.61, 50.44], [-2.19, 2.65, 50.35], [0.11, 1.15, 49.56], [-2.06, 4.8, 49.47], [1.47, 2.49, 48.31], [-0.7, 3.45, 48.22], [1.61, 4.94, 47.42], [-0.84, 1.3, 47.33], [0.25, 3.61, 46.18], [-2.19, 2.65, 46.09], [0.11, 1.15, 45.29], [-2.06, 4.8, 45.2], [1.47, 2.49, 44.04], [-0.7, 3.45, 43.96], [1.61, 4.94, 43.15], [-0.84, 1.3, 43.06], [0.25, 3.61, 41.91], [-2.19, 2.65, 41.82], [0.11, 1.15, 41.02], [-2.06, 4.8, 40.93], [1.47, 2.49, 39.77], [-0.7, 3.45, 39.69], [1.61, 4.94, 38.88], [-0.84, 1.3, 38.8], [0.25, 3.61, 37.64], [-2.19, 2.65, 37.55], [0.13, 1.16, 36.75], [-2.07, 4.8, 36.67], [1.48, 2.51, 35.5], [-0.7, 3.48, 35.41], [1.63, 4.93, 34.6], [-0.81, 1.33, 34.58], [0.25, 3.55, 33.36], [-2.18, 2.66, 33.2], [0.26, 1.2, 32.58], [-2.07, 4.93, 32.44]], "largest_force_eV_per_A": 0.036}, "notes_on_the_results": {"warnings": ["HgCdTe₂'s bare levels, and so the dipole, are those of its partly filled plane, and may be far from a real surface's. So may the line-up, where the crystals hardly bond.", "Alone, the slab of FeSi has states deep in its gap, as a face that isn't fully reconstructed does. Its bare levels, the dipole and the work may therefore be far from a real surface's, and so may the line-up where the crystals hardly bond.", "In r²SCAN's narrower gaps the two crystals' bands overlap, so charge that passes between them may make the offsets too small.", "The joined cell has rearranged, moving an atom of Hg in HgCdTe₂ by 1.3 Å, and another search could end elsewhere.", "Alone, the slab of HgCdTe₂ has rearranged, moving an atom of Hg by 1.5 Å. Its bare levels are that slab's, and the work is measured against it."]}, "run_times": ["structure search with the learned potential PET-MAD and D3 (120 atoms): 232 s on 16 vCPUs (AMD EPYC).", "r²SCAN+rVV10 potentials and edges of a bulk crystal in our DFT code, 2 runs (4 to 8 atoms): 4 to 6 s each on 16 vCPUs (AMD EPYC).", "HSE06 band edges of a bulk crystal in our DFT code, 2 runs (4 to 8 atoms): 8 to 10 s each on 16 vCPUs (AMD EPYC).", "r²SCAN+rVV10 relaxation of a slab in our DFT code, 3 runs (32 to 120 atoms): 29 to 471 s each on 16 vCPUs (AMD EPYC).", "r²SCAN+rVV10 single point of a slab in our DFT code, 3 runs (32 to 120 atoms): 35 to 237 s each on 16 vCPUs (AMD EPYC, Intel Xeon)."]}